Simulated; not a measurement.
{"formula": "Sc5Zr2", "space_group": "C2/c", "property": "orbital make-up of the electronic states", "method": {"name": "r²SCAN, with Löwdin's projections of the states", "program": "our DFT code", "known_error": "In our tests on 61 crystals, our DFT code and VASP agreed within 0.05 eV on a centre and 1 point on a share nine times in ten, but another choice of orbitals often changes a share by 10 to 60% of itself, and typically moves a centre by 0.1 eV, or by 0.3 for an early metal's d and 0.7 for a metal's p."}, "notes": ["Our DFT code projects the states on free atoms' orbitals, made orthogonal by Löwdin's method, and our own script averages over energy, so counts and shares are approximate.", "A shell's centre is the mean energy of the middle 80% of its filled states, over all its element's atoms, and its marks are the means around their 10% and 90% points. Its count includes its share of the bonds, so a formally empty shell has one too.", "Energies are from the Fermi level, and states are counted down to −17 eV. A shell may have gaps between its marks, so its centre is a mean and needn't be a level. Weight in a distant band can pull a mark far out, and the centre too.", "Densities of states are of both spins, and are converged to about 5%, except beside narrow peaks and in dips. Those at the Fermi level are averaged over about 0.1 eV, so beside a steep edge they take in its tail.", "The rest of the states lies in shells that aren't named, such as most elements' outer s, or in no orbital, as between the atoms. Most metals' empty p shells aren't projected on, so their neighbours' counts and shares take in part of that weight.", "The d shell of Sc is wide enough to take in part of the neighbours' states, so its weight in the filled states and at the Fermi level can be too high."], "caution": "The crystal's structure or ground state is in some doubt; see the notes after the results.", "structure": {"cell": {"a": 14.315, "b": 5.717, "c": 8.357, "beta": 95.42}, "sites": [["Sc", "4e", 0, 0.1616, 0.25], ["Sc", "8f", 0.1397, 0.1662, 0.9609], ["Sc", "8f", 0.2164, 0.3313, 0.3256], ["Zr", "8f", 0.0681, 0.3352, 0.605]], "relaxed_in": "r²SCAN", "starting_structure": "a guess, made by putting other elements into another crystal's structure, and relaxing or resizing it with learned potentials"}, "values": {"filled_shells": {"Sc 3d": {"electrons_per_atom": 1.8, "centre_eV": -0.9, "lower_mark_eV": -2.0, "upper_mark_eV": -0.2}, "Zr 4d": {"electrons_per_atom": 3.3, "centre_eV": -1.01, "lower_mark_eV": -2.1, "upper_mark_eV": -0.2}}, "states_at_the_fermi_level_per_eV_per_atom": 0.95, "mean_states_per_eV_per_atom_in_ranges_from_the_fermi_level": {"−1.5 to 0 eV": 1.31, "−0.3 to 0 eV": 1.42, "0 to 0.3 eV": 0.92, "0 to 1.5 eV": 1.4}, "shares_at_the_fermi_level_percent": {"Sc 3d": 58, "Zr 4d": 27, "the rest": 15}, "states_at_the_fermi_level_per_eV_per_atom_of_its_element": {"Sc 3d": 0.77, "Zr 4d": 0.92}}, "ground_state": {"method": "r²SCAN", "program": "our DFT code", "energy_above_hull_meV_per_atom": 15, "magnetic_order": "antiferromagnetic", "kind_of_order_is_decided_in_this_method": false}, "notes_on_the_results": {"notes": ["Within 1.5 eV of the Fermi level the density of states, per eV and atom and averaged over about 0.1 eV, is highest (2.19) at +1.25 eV. Within 1.5 eV of the Fermi level it is lowest (0.89) at +0.05 eV.", "The remaining notes are on the crystal's structure and ground state.", "The magnetic order is undecided, since the lowest states are too close to rank with confidence. DFT often gives a metal weak moments that the real one lacks, so this one's may not be real."]}, "run_times": {"this_property": ["Our DFT code, r²SCAN single point with density of states (28 atoms, 90 k-points, 480-point k-mesh for the density of states, spin-polarised): 10 min on 16 vCPUs (AMD EPYC)."]}}